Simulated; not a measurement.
{"material": "amorphous Si₈₁Mg₁₉ oxynitride with 18% N", "family": "silicate, aluminate and oxynitride glasses", "design": {"Al": 0, "Mg": 19, "Sr": 0, "La": 0, "Y": 0, "Sc": 0, "Ta": 0, "Ti": 0, "nitrogen": 18}, "nominal_atomic_percent": {"Si": 30.45, "Mg": 7.14, "O": 51.18, "N": 11.23}, "method": "One small cell of this glass, which a learned potential quenched from the melt. r²SCAN in the DFT code relaxed the atoms without spin, in a cell whose volume the potential had set, and HSE06 was run on the result. A gap lies between a cell's highest filled and lowest empty levels at Γ, so tail and defect states count. The formation energy is from the elements' crystals and O₂ and N₂ molecules, with no correction. The quench is many orders of magnitude faster than any real melt's, and the glass has no hydrogen or pores, so a deposited film may be denser or lighter. This composition may crystallise, unmix or lose nitrogen when it is really melted.", "check_against_measurements": "None of these values has been checked against measurements.", "atoms_in_the_cell": {"Mg": 5, "N": 8, "O": 41, "Si": 24}, "shows_crystalline_order": false, "formation_energy_ev_per_atom": -2.538, "r2scan_gap_ev": 4.1, "hse06_gap_ev": 5.041, "relaxation": {"converged": true, "steps": 13, "energy_change_ev": -0.147, "largest_force_left_ev_per_angstrom": 0.024}, "structure_from_the_learned_potential": {"cubic_cell_side_angstrom": 10.109, "positions_angstrom": {"Mg": [[0.494, 8.032, 2.507], [2.263, 9.034, 0.101], [9.153, 8.282, 5.502], [0.072, 9.846, 7.949], [1.665, 9.645, 5.304]], "N": [[3.204, 5.21, 0.786], [4.972, 3.157, 0.009], [9.181, 2.969, 6.532], [5.746, 0.685, 8.586], [3.385, 5.968, 3.703], [8.891, 10.102, 2.02], [5.965, 9.103, 6.874], [5.396, 8.039, 4.187]], "O": [[3.093, 2.962, 2.345], [8.603, 4.502, 4.433], [0.849, 4.932, 9.55], [7.596, 9.475, 4.579], [0.696, 5.464, 3.259], [2.854, 1.108, 4.195], [3.666, 0.483, 6.579], [1.561, 7.852, 4.134], [10.013, 9.834, 4.433], [0.553, 0.217, 9.88], [1.597, 5.887, 5.85], [1.565, 9.567, 1.912], [8.534, 8.761, 7.33], [6.626, 5.41, 9.975], [7.099, 1.48, 0.702], [4.35, 7.546, 1.733], [5.352, 5.491, 5.371], [2.498, 6.471, 8.394], [6.916, 7.295, 1.819], [0.769, 1.821, 2.306], [1.43, 7.289, 0.622], [3.625, 7.385, 6.138], [6.719, 3.299, 5.779], [3.537, 9.164, 8.756], [7.112, 3.082, 8.753], [5.409, 0.657, 4.716], [5.257, 4.507, 7.688], [8.314, 1.879, 4.113], [2.251, 2.794, 9.934], [1.181, 8.336, 6.873], [8.3, 0.911, 7.995], [4.22, 2.964, 5.639], [0.918, 0.965, 6.59], [9.001, 7.121, 3.842], [1.555, 3.365, 7.435], [9.722, 2.766, 9.155], [7.539, 9.204, 9.717], [1.231, 2.922, 4.694], [6.169, 9.628, 1.986], [8.317, 5.201, 2.007], [5.5, 5.2, 2.214]], "Si": [[9.143, 5.586, 3.392], [8.196, 3.135, 5.15], [1.778, 6.256, 4.245], [1.955, 2.258, 3.342], [6.871, 5.722, 1.469], [0.409, 0.468, 1.391], [1.988, 6.034, 9.912], [5.89, 4.259, 9.13], [4.018, 5.959, 2.103], [8.693, 0.327, 3.761], [6.067, 9.324, 5.174], [7.288, 9.626, 8.063], [4.591, 9.839, 7.774], [4.45, 6.742, 4.865], [0.762, 2.524, 6.257], [5.692, 8.163, 2.472], [5.349, 4.067, 6.1], [1.092, 3.44, 8.993], [3.39, 3.478, 0.779], [2.187, 7.047, 6.898], [8.576, 2.481, 8.063], [4.09, 1.375, 5.285], [6.03, 1.863, 9.686], [7.455, 10.016, 1.023]]}}, "structure_relaxed_by_dft": {"cubic_cell_side_angstrom": 10.109, "positions_angstrom": {"Mg": [[0.29, 8.309, 2.848], [2.279, 9.03, 0.141], [9.123, 8.23, 5.58], [0.079, 9.785, 7.982], [1.667, 9.601, 5.343]], "N": [[3.215, 5.214, 0.751], [4.977, 3.167, 0.015], [9.192, 2.974, 6.538], [5.704, 0.665, 8.656], [3.399, 5.992, 3.659], [8.877, 10.085, 2.048], [5.954, 9.143, 6.894], [5.408, 8.046, 4.171]], "O": [[3.083, 2.974, 2.336], [8.589, 4.511, 4.431], [0.876, 4.924, 9.506], [7.591, 9.486, 4.616], [0.699, 5.454, 3.241], [2.86, 1.122, 4.193], [3.645, 0.492, 6.578], [1.597, 7.853, 4.17], [10.0, 9.752, 4.399], [0.528, 0.241, 9.891], [1.605, 5.857, 5.797], [1.508, 9.537, 1.933], [8.531, 8.745, 7.373], [6.65, 5.433, 9.965], [7.11, 1.491, 0.72], [4.374, 7.562, 1.696], [5.368, 5.488, 5.346], [2.57, 6.368, 8.296], [6.943, 7.323, 1.817], [0.774, 1.814, 2.296], [1.482, 7.313, 0.449], [3.624, 7.382, 6.091], [6.728, 3.28, 5.794], [3.504, 9.161, 8.749], [7.102, 3.076, 8.776], [5.407, 0.673, 4.724], [5.278, 4.523, 7.69], [8.344, 1.874, 4.145], [2.272, 2.788, 9.921], [1.177, 8.281, 6.87], [8.254, 0.922, 7.983], [4.232, 2.975, 5.651], [0.876, 0.924, 6.558], [9.002, 7.109, 3.892], [1.573, 3.305, 7.424], [9.732, 2.757, 9.137], [7.542, 9.21, 9.732], [1.213, 2.903, 4.687], [6.149, 9.648, 1.981], [8.335, 5.222, 2.0], [5.523, 5.238, 2.197]], "Si": [[9.164, 5.589, 3.388], [8.211, 3.144, 5.164], [1.783, 6.258, 4.203], [1.954, 2.252, 3.334], [6.899, 5.751, 1.462], [0.4, 0.456, 1.385], [2.02, 6.037, 9.817], [5.909, 4.263, 9.143], [4.029, 5.979, 2.06], [8.678, 0.327, 3.787], [6.054, 9.332, 5.189], [7.278, 9.626, 8.074], [4.564, 9.855, 7.795], [4.459, 6.743, 4.836], [0.758, 2.496, 6.252], [5.697, 8.173, 2.452], [5.365, 4.075, 6.105], [1.101, 3.426, 8.976], [3.39, 3.488, 0.77], [2.194, 7.002, 6.856], [8.567, 2.481, 8.059], [4.083, 1.388, 5.295], [6.025, 1.861, 9.704], [7.451, 10.025, 1.027]]}}, "run_times": ["a learned potential's quench at 7 K/ps in LAMMPS, 4 melts to a run, 4 runs (397 to 404 atoms): 4,763 to 5,815 s each on 4 vCPUs (AMD EPYC).", "a learned potential's quench of 6 small cells in LAMMPS (77 atoms): 238 s on 4 vCPUs (AMD EPYC).", "r²SCAN relaxation, 6 runs (77 to 83 atoms): 16 to 68 s each on 16 vCPUs (AMD EPYC, Intel Xeon).", "r²SCAN single point, 6 runs (77 to 83 atoms): 7 to 10 s each on 16 vCPUs (AMD EPYC).", "HSE06 single point, 6 runs (77 to 83 atoms): 14 to 21 s each on 16 vCPUs (AMD EPYC)."]}